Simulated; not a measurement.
{"material": "Pm-3m HfRu(100) on P-42₁m BaSe₃(001)", "family": "metals on semiconductors and insulators", "design": {"substrate": "BaSe3", "film": "HfRu", "fit": 1}, "method": "One abrupt interface between two stoichiometric slabs in vacuum, at 0 K, with the film strained to the substrate. Indices are on the axes of each space group's standard setting. Each crystal was relaxed beforehand in r²SCAN+rVV10 in VASP. The learned potential PET-MAD ranked its faces and endings, and with D3 chose the arrangement, and but for magnetic metals and some other magnets set the film's thinning and inner displacements and each slab's far face, which DFT holds as they are. r²SCAN+rVV10 in our DFT code (PAW, 480 eV, dipole correction) relaxed up to 6 Å on each side of the interface, and the same atoms of each slab alone, for up to three pairs of endings. The values are those of the pair with the highest work of separation less the cost of its two cuts, which is the potential's less what the bare slabs gain in DFT. Band edges are those of the unstrained bulk crystals in HSE06, plus any spin–orbit shift from r²SCAN in VASP, lined up by the atoms' potentials in each slab's middle, and followed to the interface along any field there.", "check_against_measurements": {"summary": "The barriers were compared with published measurements on 249 pairs, whatever face was measured and with a pair's two barriers related by its measured gap, and were 0.45 eV off for electrons and 0.53 for holes (root mean square), with the largest misses on wide gaps. Their differences between two substrates under one metal beat predicting none, though for electrons only narrowly without the gaps of over 5 eV, but those between two metals on one substrate didn't: they were 0.44 eV off against 0.38, though 70% of those measured at 0.2 eV or more had the right sign. The works were compared with those of 62 pairs, mostly from liquid drops on ceramics or glass and then raised by 28% (the median by which the solid metals' calculated surface energies exceed their liquids' measured surface tensions), and were 0.76 J/m² too high on average, most of all on nitrides, SiC and diamond, and their differences were worse than predicting none (1.04 against 0.54 J/m²). The dipole is unchecked. Where two metals' barriers were calculated to differ by 0.65 eV or more, the measured difference was typically a third of that, so a ranking of metals is the calculation's, and may not hold in real contacts. The 25 electron barriers that were calculated at 0.6 eV or less, with 1.5 eV or more for holes, were 0.5 eV too low on average. About a fifth of the library was added after this comparison: most of its magnets, ordered alloys and semimetals, every crystal of over 24 atoms, and those with Pr, Nd or a noble gas. Eleven electron barriers with those metals, seven of them Cr's, were then 0.77 eV off, or 0.43 without Cr on BN, which was 2.2 eV too low. Three more were stopped unfinished.", "properties": {"electron barrier": {"bar": "missed, with an error in a change of substrate of 0.63 eV, against a bar of 0.40 and 1.31 for predicting no change", "least_change_taken_as_resolved": "0.65 eV"}, "hole barrier": {"bar": "missed, with an error in a change of substrate of 0.80 eV, against a bar of 0.40 and 1.71 for predicting no change", "least_change_taken_as_resolved": "0.8 eV"}}, "failed": {"a barrier's change between two metals on one substrate": "an error of 0.44 eV, against a bar of 0.40 and 0.38 for predicting no change", "work of separation": "an error in a change of 1.04 J/m², against a bar of 0.45 and 0.54 for predicting no change"}}, "warnings": ["Nothing tests how far the two crystals would react in time, or whether this interface could be grown. Other faces, endings or oxygen contents can give very different values."], "caution": "Some of these results are doubtful; see the notes after them.", "substrate": {"formula": "BaSe3", "space_group": "P-42_1m", "lattice_lengths_A": [7.308, 7.308, 4.229], "face": "(001)", "cells_in_the_ending": 1, "outer_planes_before_relaxing": "Se₂, Se at 1.3 Å, Ba₂ at 2.1 Å, Se at 2.8 Å (the cut goes through a plane of Se₄, and leaves it partly filled, with Se₂)", "on_the_relaxed_bare_face": "each element's outermost atom lies at a depth of 0.0 Å for Se and 1.9 Å for Ba", "hse06_gap_eV": 1.86, "r2scan_rvv10_gap_without_spin_orbit_coupling_eV": 1.33, "spin_orbit_coupling_included": true, "bare_ionisation_energy_eV": 6.42, "bare_electron_affinity_eV": 4.56}, "film": {"formula": "HfRu", "space_group": "Pm-3m", "lattice_lengths_A": [3.219, 3.219, 3.219], "face": "(100)", "cells_in_the_ending": 1, "outer_planes_before_relaxing": "Hf, Ru at 1.6 Å", "on_the_relaxed_bare_face": "each element's outermost atom lies at a depth of 0.0 Å for Hf and 1.4 Å for Ru", "note": "The lattice lengths are the unstrained crystal's, and the bare levels the strained film's.", "bare_work_function_eV": 4.33}, "fit": "5 cells of HfRu(100) on 1 of BaSe₃(001), with [02-1] along [100], in 53.4 Å² and 88 atoms; the film is strained by +1.5% and +1.5% in the plane and −0.5% along its normal", "values": {"electron_barrier_eV": 0.23, "hole_barrier_eV": 1.62, "work_of_separation_J_per_m2": 3.25, "shortest_distance_across_A": 2.63, "interface_dipole_eV": -0.47}, "standard_errors": {"electron_barrier_eV": 0.2, "hole_barrier_eV": 0.2, "interface_dipole_eV": 0.2}, "definitions": {"electron_barrier_eV": "The substrate's conduction edge less the Fermi level.", "hole_barrier_eV": "The Fermi level less the substrate's valence edge.", "work_of_separation_J_per_m2": "The energy to part the interface into two relaxed slabs, with the film still strained.", "shortest_distance_across_A": "The shortest distance between an atom of the substrate and one of the film.", "interface_dipole_eV": "How far joining raises the film's levels against the substrate's, from where a common vacuum level puts them.", "standard_errors": "Rough allowances for tied endings, a field in a slab, charge in r²SCAN's bands or a semimetal's gap on the k-mesh. They aren't statistical, and leave out the method's own error."}, "search": ["the learned potential PET-MAD, with D3's dispersion, relaxed 32 placings of 2 pairs of endings, and has a work of separation of 3.41 J/m² for this one", "BaSe₃ ends, before relaxing and in one cell of its face, in Se₂, Se at 1.3 Å, Ba₂ at 2.1 Å, Se at 2.8 Å (the cut goes through a plane of Se₄, and leaves it partly filled, with Se₂)", "HfRu ends, before relaxing and in one cell of its face, in Hf, Ru at 1.6 Å"], "other_endings": ["in the same DFT with HfRu ending in Ru, Hf at 1.6 Å, which ranks 0.74 J/m² behind: electron barrier 0.43 eV, hole barrier 1.43 eV, dipole −1.00 eV and work of separation 2.50 J/m², with a bare work function of 4.00 eV for HfRu and Ru–Se nearest across (its joined cell's furthest atom, of Se, moved 1.70 Å; less sure, for a rearranged joined cell and the start of a reaction or of mixing)"], "bonding": "shortest distance across 2.63 Å (Hf–Se, the film's atom first); contacts within 1.17 times their covalent radii and 0.7 Å of both atoms' shortest: Hf–Se 18.7 per nm² at 2.63–3.10 Å", "structure": {"cell_A": [[7.308, 0.0, 0.0], [0.0, 7.308, 0.0], [0.0, 0.0, 51.84]], "symbols": "Se Se Se Ba Ba Se Se Se Se Se Se Ba Ba Se Se Se Se Se Se Ba Ba Se Se Se Se Se Se Ba Ba Se Se Se Se Se Se Ba Ba Se Se Se Se Se Se Ba Ba Se Se Se Ru Hf Ru Hf Ru Hf Ru Hf Ru Hf Ru Hf Ru Hf Ru Hf Ru Hf Ru Hf Ru Hf Ru Hf Ru Hf Ru Hf Ru Hf Ru Hf Ru Hf Ru Hf Ru Hf Ru Hf", "substrate_atoms": 48, "positions_from_the_learned_potential_A": [[1.35, 5.03, 6.79], [5.94, 2.3, 6.78], [7.3, 3.66, 8.17], [7.31, 0.02, 8.71], [3.65, 3.67, 8.7], [3.66, 0.01, 9.56], [2.22, 1.44, 10.79], [5.09, 5.88, 10.79], [1.41, 5.07, 10.96], [5.89, 2.24, 10.96], [0.0, 3.65, 12.26], [0.0, 0.0, 12.99], [3.65, 3.65, 12.99], [3.65, 0.0, 13.71], [2.26, 1.4, 15.04], [5.05, 5.91, 15.04], [1.4, 5.05, 15.16], [5.91, 2.26, 15.16], [0.0, 3.65, 16.49], [0.0, 0.0, 17.21], [3.65, 3.65, 17.21], [3.65, 0.0, 17.94], [2.26, 1.4, 19.27], [5.05, 5.91, 19.27], [1.4, 5.05, 19.39], [5.91, 2.26, 19.39], [0.0, 3.65, 20.72], [0.0, 0.0, 21.44], [3.65, 3.65, 21.44], [3.65, 0.0, 22.17], [2.26, 1.4, 23.5], [5.05, 5.91, 23.5], [1.4, 5.05, 23.62], [5.91, 2.26, 23.62], [0.0, 3.65, 24.95], [0.0, 0.0, 25.67], [3.65, 3.65, 25.67], [3.6, 0.03, 26.55], [2.21, 1.42, 27.93], [5.09, 5.89, 27.76], [1.42, 5.1, 27.86], [5.85, 2.18, 27.91], [0.03, 3.61, 29.15], [7.22, 7.19, 29.84], [3.73, 3.77, 29.8], [4.17, 1.59, 32.18], [1.89, 5.49, 31.82], [5.57, 5.46, 32.22], [1.18, 7.04, 45.06], [1.92, 1.93, 43.78], [1.19, 7.04, 42.07], [1.92, 1.93, 40.54], [1.18, 7.04, 38.85], [1.91, 1.93, 37.31], [1.18, 7.05, 35.56], [2.11, 1.9, 34.1], [2.65, 4.12, 45.06], [3.38, 6.31, 43.78], [2.65, 4.12, 42.07], [3.38, 6.31, 40.54], [2.64, 4.12, 38.85], [3.38, 6.31, 37.31], [2.68, 4.11, 35.57], [3.37, 6.25, 33.95], [5.57, 5.58, 45.06], [6.3, 0.46, 43.78], [5.57, 5.58, 42.07], [6.3, 0.47, 40.54], [5.58, 5.58, 38.89], [6.3, 0.47, 37.32], [5.57, 5.62, 35.73], [6.06, 0.49, 34.09], [7.03, 2.65, 45.06], [0.45, 4.85, 43.78], [7.03, 2.66, 42.07], [0.45, 4.85, 40.54], [7.04, 2.66, 38.85], [0.46, 4.86, 37.28], [7.03, 2.67, 35.52], [0.44, 4.99, 33.98], [4.11, 1.19, 45.06], [4.84, 3.39, 43.78], [4.11, 1.2, 42.07], [4.84, 3.39, 40.54], [4.11, 1.2, 38.89], [4.85, 3.39, 37.32], [4.09, 1.17, 35.73], [4.92, 3.49, 34.08]], "relaxed_positions_A": [[1.35, 5.03, 6.79], [5.94, 2.3, 6.78], [7.3, 3.66, 8.17], [7.31, 0.02, 8.71], [3.65, 3.67, 8.7], [3.66, 0.01, 9.56], [2.22, 1.44, 10.79], [5.09, 5.88, 10.79], [1.41, 5.07, 10.96], [5.89, 2.24, 10.96], [0.0, 3.65, 12.26], [0.0, 0.0, 12.99], [3.65, 3.65, 12.99], [3.65, 0.0, 13.71], [2.26, 1.4, 15.04], [5.05, 5.91, 15.04], [1.4, 5.05, 15.16], [5.91, 2.26, 15.16], [0.0, 3.65, 16.49], [0.0, 0.0, 17.21], [3.65, 3.65, 17.21], [3.65, 0.0, 17.94], [2.26, 1.4, 19.27], [5.05, 5.91, 19.27], [1.4, 5.05, 19.39], [5.91, 2.26, 19.39], [0.0, 3.65, 20.72], [0.0, 0.0, 21.44], [3.65, 3.65, 21.44], [3.65, 0.0, 22.17], [2.26, 1.4, 23.5], [5.05, 5.91, 23.5], [1.4, 5.05, 23.62], [5.91, 2.26, 23.62], [0.0, 3.65, 24.95], [0.0, 0.0, 25.67], [3.65, 3.65, 25.67], [3.64, 0.0, 26.45], [2.27, 1.39, 27.82], [5.1, 5.91, 27.72], [1.45, 5.07, 27.86], [5.91, 2.19, 27.9], [0.05, 3.59, 29.19], [7.27, 7.19, 29.92], [3.79, 3.76, 29.87], [4.01, 1.48, 32.21], [1.84, 5.34, 31.77], [5.54, 5.49, 32.21], [1.18, 7.07, 44.98], [1.91, 1.96, 43.7], [1.18, 7.08, 41.99], [1.91, 1.97, 40.46], [1.17, 7.08, 38.8], [1.9, 1.97, 37.26], [1.15, 7.1, 35.55], [2.01, 1.96, 34.1], [2.64, 4.15, 44.98], [3.37, 6.35, 43.7], [2.64, 4.15, 41.99], [3.37, 6.35, 40.46], [2.64, 4.16, 38.8], [3.36, 6.35, 37.23], [2.67, 4.14, 35.57], [3.3, 6.26, 33.86], [5.56, 5.61, 44.98], [6.29, 0.5, 43.7], [5.56, 5.62, 41.99], [6.29, 0.5, 40.46], [5.56, 5.62, 38.82], [6.31, 0.5, 37.26], [5.55, 5.64, 35.66], [6.08, 0.44, 34.06], [7.02, 2.69, 44.98], [0.45, 4.88, 43.7], [7.02, 2.69, 41.99], [0.45, 4.89, 40.46], [7.03, 2.7, 38.8], [0.45, 4.89, 37.23], [7.03, 2.7, 35.55], [0.42, 5.0, 33.96], [4.1, 1.23, 44.98], [4.83, 3.42, 43.7], [4.1, 1.23, 41.99], [4.83, 3.43, 40.46], [4.1, 1.23, 38.82], [4.84, 3.43, 37.27], [4.09, 1.24, 35.67], [4.88, 3.49, 34.06]], "largest_force_eV_per_A": 0.06}, "notes_on_the_results": {"known_limit": "Against measurements of liquid metals on crystals with a gap, this method's works of separation did worse than predicting no change. They are those of ideal, clean faces, and can be many times the measured ones, above all on diamond, SiC and nitrides. ", "warnings": ["BaSe₃'s bare levels, and so the dipole, are those of its partly filled plane, and may be far from a real surface's. So may the line-up, where the crystals hardly bond.", "The Fermi level has reached r²SCAN's own conduction band, whose carriers hold it back, so the barriers are less sure. The edges are read just behind the relaxed atoms.", "The joined cell has rearranged, moving an atom of Se in BaSe₃ by 4.0 Å, and another search could end elsewhere.", "The crystals have begun to react or mix, and the values include that. These atoms have lost at least half of their shortest bonds to their own crystal, and are bonded to the other: 3 Se of BaSe₃ (from Se to Hf)."]}, "run_times": ["structure search with the learned potential PET-MAD and D3 (88 atoms): 161 s on 16 vCPUs (AMD EPYC).", "r²SCAN+rVV10 potentials and edges of a bulk crystal in our DFT code (8 atoms): 6 s on 16 vCPUs (AMD EPYC).", "HSE06 band edges of a bulk crystal in our DFT code (8 atoms): 23 s on 16 vCPUs (AMD EPYC).", "r²SCAN+rVV10 relaxation of a slab in our DFT code, 5 runs (40 to 88 atoms): 38 to 403 s each on 16 vCPUs (AMD EPYC, Intel Xeon).", "r²SCAN+rVV10 single point of a slab in our DFT code, 5 runs (40 to 88 atoms): 29 to 441 s each on 16 vCPUs (Intel Xeon)."]}